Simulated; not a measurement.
{"formula": "RbS2", "space_group": "I-42d", "property": "effective masses", "method": {"name": "r²SCAN+rVV10 without spin–orbit coupling or phonons, as the bare bands' conductivity masses, averaged over each edge's carriers at 300 K", "program": "The DFT code and BoltzTraP2 26.3.1"}, "notes": ["A carrier's mass is the harmonic mean over directions.", "The distance to the next band is the least at one k-point, among the states within 0.1 eV of the edge.", "Spin–orbit coupling splits a degenerate valence top, and can make the holes' density-of-states mass lighter.", "The remaining notes are on the crystal's structure and ground state.", "The gap in r²SCAN+rVV10 is typically 20 to 30% too narrow, by our tests."], "caution": "Some of these results are doubtful; see the notes after them.", "structure": {"cell": {"a": 10.79, "c": 12.822}, "sites": [["Rb", "8c", 0, 0, 0.167], ["Rb", "8d", 0.2988, 0.25, 0.125], ["S", "16e", 0.0631, 0.2425, 0.3009], ["S", "16e", 0.111, 0.6552, 0.639]], "relaxed_in": "r²SCAN+rVV10", "starting_structure": "a guess, made by putting other elements into another crystal's structure, and relaxing or resizing it with learned potentials"}, "values": {"electron_mass_mₑ": 3.8, "electron_density_of_states_mass_mₑ": 4.0, "effective_density_of_conduction_states_at_300_K_per_cm3": 2e+20, "conduction_bottom_at": "Γ", "distance_to_the_next_conduction_band_eV": 0.23, "hole_mass_mₑ": 5.8, "hole_masses_by_direction_mₑ": {"in the ab plane": 19, "along c": 2.4}, "hole_density_of_states_mass_mₑ": 11, "effective_density_of_valence_states_at_300_K_per_cm3": 9.1e+20, "valence_top_at": "Γ", "distance_to_the_next_valence_band_eV": 0.0}, "ground_state": {"method": "r²SCAN+rVV10", "program": "dft", "energy_above_hull_meV_per_atom": 24, "magnetic_order": "none"}, "notes_on_the_results": {"notes": ["Two bands meet at the valence top, to within 5 meV."], "on_the_method": {"known_error": "We have no test on bands as narrow as its electrons' and holes', whose masses depend strongly on the functional, and whose real carriers often hop as small polarons."}}, "run_times": {"this_property": ["r²SCAN+rVV10 single point with band energies, 5 runs (24 atoms, 16 k-points): from 14 s (bands at 13 k-points) to 4.7 min (bands at 320 k-points) on 16 vCPUs (Intel Xeon), summing to 9.7 min.", "r²SCAN+rVV10 single point with band energies (24 atoms, 16 k-points, bands at 2 k-points): 22 s on 4 vCPUs (Intel Xeon).", "BoltzTraP2, band interpolation and Boltzmann transport (24 atoms, 11 bands, 239 irreducible k-points): 4 s on 4 vCPUs (AMD EPYC).", "Together these used 2.6 vCPU-hours."]}}